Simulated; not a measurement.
{"series": "Pairs of As on a site of Ge with a defect on a site of Ge in rutile GeO2, at the charge +2", "what_changes": "the partner", "about": "These values are gathered from the members' own records, and the series may have further members that aren't given here. A pair of members is compared in the methods that have both. The methods disagree on it if two put it in opposite orders, each by more than any stated margin, and it's otherwise too close to tell if one is within that margin. Signs are counted likewise. A percentage is null where the mean size is within the margin. Agreement between methods doesn't show that they're right.", "quantities": [{"quantity": "the relaxation volume with the Fermi level tied to the conduction band's edge, in Å³", "methods_and_checks": ["Plane-wave PAW DFT, from supercells' stresses, with each method on its own lattice. Against measurements, and as a share of their mean size, HSE06 missed the volumes of 12 dopants in Si, Ge, GaAs and diamond by 20% on average, the pressure shifts of 16 levels in Si, Ge, GaAs and InP by 19%, and the traceless dipoles of 6 defects in Si and diamond by 26%, with every clear sign right. Most of those levels' shifts are largely the band's own. No other host was checked, and so no oxide or nitride."], "members": [{"member": "As on a site of Ge", "note": "In the search this pair lay above its separated parts at every Fermi level, so it isn't bound, and would last only while they can't move.", "HSE06": 16.2, "DD-r²SCAN": 15.7, "r²SCAN": 16.1}, {"member": "Sb on a site of Ge", "note": "In the search this pair lay above its separated parts at every Fermi level, so it isn't bound, and would last only while they can't move.", "HSE06": 23.5, "DD-r²SCAN": 22.9, "r²SCAN": 23.4}], "agreement": {"margin": 0.7, "all methods": {"on_each_member's_sign": {"agree": 2, "disagree": 0}, "on_each_pair's_order": {"agree": 1, "disagree": 0}}, "DD-r²SCAN against HSE06": {"on_each_member's_sign": {"agree": 2, "disagree": 0}, "on_each_pair's_order": {"agree": 1, "disagree": 0}, "mean_difference": -0.55, "mean_absolute_difference_as_percent_of_the_mean_size": 2.8, "mean_absolute_difference_in_changes_between_members_as_percent_of_their_mean_size": 1.4}, "r²SCAN against HSE06": {"on_each_member's_sign": {"agree": 2, "disagree": 0}, "on_each_pair's_order": {"agree": 1, "disagree": 0}, "mean_difference": -0.1, "mean_absolute_difference_as_percent_of_the_mean_size": 0.5, "mean_absolute_difference_in_changes_between_members_as_percent_of_their_mean_size": 0.0}}}]}